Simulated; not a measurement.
{"material": "Pm-3m TbZn(100) on Pc Ag₂ZnSiO₄(010)", "family": "metals on semiconductors and insulators", "design": {"substrate": "Ag2ZnSiO4", "film": "TbZn", "fit": 1}, "method": "One abrupt interface between two stoichiometric slabs in vacuum, at 0 K, with the film strained to the substrate. Indices are on the axes of each space group's standard setting. Each crystal was relaxed beforehand in r²SCAN+rVV10 in VASP. The learned potential PET-MAD ranked its faces and endings, and with D3 chose the arrangement, and but for magnetic metals and some other magnets set the film's thinning and inner displacements and each slab's far face, which DFT holds as they are. r²SCAN+rVV10 in our DFT code (PAW, 480 eV, dipole correction) relaxed up to 6 Å on each side of the interface, and the same atoms of each slab alone, for up to three pairs of endings. The values are those of the pair with the highest work of separation less the cost of its two cuts, which is the potential's less what the bare slabs gain in DFT. Band edges are those of the unstrained bulk crystals in HSE06, plus any spin–orbit shift from r²SCAN in VASP, lined up by the atoms' potentials in each slab's middle, and followed to the interface along any field there.", "check_against_measurements": {"summary": "The barriers were compared with published measurements on 249 pairs, whatever face was measured and with a pair's two barriers related by its measured gap, and were 0.45 eV off for electrons and 0.53 for holes (root mean square), with the largest misses on wide gaps. Their differences between two substrates under one metal beat predicting none, though for electrons only narrowly without the gaps of over 5 eV, but those between two metals on one substrate didn't: they were 0.44 eV off against 0.38, though 70% of those measured at 0.2 eV or more had the right sign. The works were compared with those of 62 pairs, mostly from liquid drops on ceramics or glass and then raised by 28% (the median by which the solid metals' calculated surface energies exceed their liquids' measured surface tensions), and were 0.76 J/m² too high on average, most of all on nitrides, SiC and diamond, and their differences were worse than predicting none (1.04 against 0.54 J/m²). The dipole is unchecked. Where two metals' barriers were calculated to differ by 0.65 eV or more, the measured difference was typically a third of that, so a ranking of metals is the calculation's, and may not hold in real contacts. The 25 electron barriers that were calculated at 0.6 eV or less, with 1.5 eV or more for holes, were 0.5 eV too low on average. About a fifth of the library was added after this comparison: most of its magnets, ordered alloys and semimetals, every crystal of over 24 atoms, and those with Pr, Nd or a noble gas. Eleven electron barriers with those metals, seven of them Cr's, were then 0.77 eV off, or 0.43 without Cr on BN, which was 2.2 eV too low. Three more were stopped unfinished.", "properties": {"electron barrier": {"bar": "missed, with an error in a change of substrate of 0.63 eV, against a bar of 0.40 and 1.31 for predicting no change", "least_change_taken_as_resolved": "0.65 eV"}, "hole barrier": {"bar": "missed, with an error in a change of substrate of 0.80 eV, against a bar of 0.40 and 1.71 for predicting no change", "least_change_taken_as_resolved": "0.8 eV"}}, "failed": {"a barrier's change between two metals on one substrate": "an error of 0.44 eV, against a bar of 0.40 and 0.38 for predicting no change", "work of separation": "an error in a change of 1.04 J/m², against a bar of 0.45 and 0.54 for predicting no change"}}, "known_limit": "Against measurements of liquid metals on crystals with a gap, this method's works of separation did worse than predicting no change. They are those of ideal, clean faces, and can be many times the measured ones, above all on diamond, SiC and nitrides. Where our DFT code holds a lanthanide's 4f shell in the core, it uses pslibrary's PAW files with an added f projector. That projector was set by agreement with VASP, so a repeat in VASP isn't wholly independent.", "warnings": ["The 4f electrons of Tb are held in the core, as for a trivalent atom, by pslibrary's PAW files with an added f projector that was set by agreement with VASP.", "Nothing tests how far the two crystals would react in time, or whether this interface could be grown. Other faces, endings or oxygen contents can give very different values."], "caution": "Some of these results are doubtful; see the notes after them.", "substrate": {"formula": "Ag2ZnSiO4", "space_group": "Pc", "lattice_lengths_A": [5.418, 5.459, 8.739], "face": "(010)", "cells_in_the_ending": 1, "outer_planes_before_relaxing": "AgZnO, O at 0.3 Å, AgSiO at 0.8 Å, O at 1.4 Å", "on_the_relaxed_bare_face": "each element's outermost atom lies at a depth of 0.0 Å for O, 0.4 Å for Ag, 0.7 Å for Zn and 0.8 Å for Si", "hse06_gap_eV": 2.18, "r2scan_rvv10_gap_without_spin_orbit_coupling_eV": 0.99, "spin_orbit_coupling_included": true, "bare_ionisation_energy_eV": 6.98, "bare_electron_affinity_eV": 4.8}, "film": {"formula": "TbZn", "space_group": "Pm-3m", "lattice_lengths_A": [3.546, 3.546, 3.546], "face": "(100)", "cells_in_the_ending": 1, "outer_planes_before_relaxing": "Tb, Zn at 1.8 Å", "on_the_relaxed_bare_face": "each element's outermost atom lies at a depth of 0.0 Å for Tb and 1.6 Å for Zn", "note": "The lattice lengths are the unstrained crystal's, and the bare levels the strained film's.", "bare_work_function_eV": 3.15}, "fit": "6 cells of TbZn(100) on 2 of Ag₂ZnSiO₄(010), with [010] along [101], in 75.3 Å² and 208 atoms; the film is strained by +2.0% and −2.2% in the plane and +0.1% along its normal", "values": {"electron_barrier_eV": 0.08, "hole_barrier_eV": 2.1, "work_of_separation_J_per_m2": 3.94, "shortest_distance_across_A": 2.06, "interface_dipole_eV": -1.73}, "standard_errors": {"electron_barrier_eV": 0.2, "hole_barrier_eV": 0.2, "interface_dipole_eV": 0.2}, "definitions": {"electron_barrier_eV": "The substrate's conduction edge less the Fermi level.", "hole_barrier_eV": "The Fermi level less the substrate's valence edge.", "work_of_separation_J_per_m2": "The energy to part the interface into two relaxed slabs, with the film still strained.", "shortest_distance_across_A": "The shortest distance between an atom of the substrate and one of the film.", "interface_dipole_eV": "How far joining raises the film's levels against the substrate's, from where a common vacuum level puts them.", "standard_errors": "Rough allowances for tied endings, a field in a slab, charge in r²SCAN's bands or a semimetal's gap on the k-mesh. They aren't statistical, and leave out the method's own error."}, "search": ["the learned potential PET-MAD, with D3's dispersion, relaxed 32 placings of 2 pairs of endings, and has a work of separation of 3.52 J/m² for this one", "Ag₂ZnSiO₄ ends, before relaxing and in one cell of its face, in AgZnO, O at 0.3 Å, AgSiO at 0.8 Å, O at 1.4 Å", "TbZn ends, before relaxing and in one cell of its face, in Tb, Zn at 1.8 Å", "the potential has no spin, and was given Y in place of Tb"], "other_endings": ["in the same DFT with TbZn ending in Zn, Tb at 1.8 Å, which ranks 1.73 J/m² behind: electron barrier 0.19 eV, hole barrier 1.99 eV, dipole −0.73 eV and work of separation 2.17 J/m², with a bare work function of 4.26 eV for TbZn and Zn–O nearest across (its joined cell's furthest atom, of O, moved 1.65 Å; less sure, for charge in r²SCAN's own bands, a rearranged joined cell and the start of a reaction or of mixing)"], "bonding": "shortest distance across 2.06 Å (Tb–O, the film's atom first); contacts within 1.17 times their covalent radii and 0.7 Å of both atoms' shortest: Tb–O 18.6 per nm² at 2.06–2.46 Å, Zn–Ag 4.0 per nm² at 2.48–2.80 Å, Tb–Ag 1.3 per nm² at 2.91 Å", "structure": {"cell_A": [[-0.117, 6.947, 0.0], [-10.837, 0.0, 0.0], [0.0, 0.0, 53.76]], "symbols": "O Zn Ag O O Ag Si O O Si Ag O O Ag Zn O O Zn Ag O O Ag Si O O Si Ag O O Ag Zn O O Zn Ag O O Ag Si O O Si Ag O O Ag Zn O O Zn Ag O O Ag Si O O Si Ag O O Ag Zn O O Zn Ag O O Ag Si O O Si Ag O O Ag Zn O O Zn Ag O O Ag Si O O Si Ag O O Ag Zn O O Zn Ag O O Ag Si O O Si Ag O O Ag Zn O O Zn Ag O O Ag Si O O Si Ag O O Ag Zn O O Zn Ag O O Ag Si O O Si Ag O O Ag Zn O O Zn Ag O O Ag Si O O Si Ag O O Ag Zn O Zn Tb Zn Tb Zn Tb Zn Tb Zn Tb Zn Tb Zn Tb Zn Tb Zn Tb Zn Tb Zn Tb Zn Tb Zn Tb Zn Tb Zn Tb Zn Tb Zn Tb Zn Tb Zn Tb Zn Tb Zn Tb Zn Tb Zn Tb Zn Tb", "substrate_atoms": 160, "positions_from_the_learned_potential_A": [[-3.16, 6.5, 6.88], [-5.26, 3.64, 7.6], [-5.2, 0.05, 7.34], [-3.44, 3.81, 7.23], [-1.09, 5.03, 7.61], [-2.79, 1.66, 7.37], [-2.71, 5.21, 7.72], [-0.48, 2.0, 8.33], [-3.14, 5.39, 9.32], [-5.43, 1.7, 9.88], [-10.89, 5.24, 10.04], [-3.83, 1.45, 9.99], [-0.81, 0.39, 10.42], [-2.72, 3.42, 10.42], [-2.83, 6.92, 10.47], [-0.41, 3.04, 10.75], [-3.17, 6.5, 12.36], [-5.45, 3.46, 12.61], [-5.47, 6.92, 12.65], [-3.54, 3.85, 12.68], [-1.15, 4.94, 13.14], [-2.76, 1.72, 13.15], [-2.76, 5.18, 13.24], [-0.44, 1.95, 13.77], [-3.21, 5.43, 14.79], [-5.41, 1.7, 15.32], [-0.11, 5.2, 15.41], [-3.8, 1.47, 15.42], [-0.78, 0.38, 15.88], [-2.7, 3.45, 15.91], [-2.8, 6.93, 15.95], [-0.41, 3.03, 16.2], [-3.17, 6.5, 17.82], [-5.45, 3.46, 18.07], [-5.47, 6.92, 18.11], [-3.54, 3.85, 18.14], [-1.15, 4.94, 18.6], [-2.76, 1.72, 18.61], [-2.76, 5.18, 18.7], [-0.44, 1.95, 19.22], [-3.21, 5.43, 20.25], [-5.41, 1.7, 20.78], [-0.11, 5.2, 20.86], [-3.8, 1.47, 20.88], [-0.78, 0.38, 21.34], [-2.7, 3.45, 21.36], [-2.8, 6.93, 21.41], [-0.41, 3.03, 21.66], [-3.17, 6.5, 23.28], [-5.45, 3.46, 23.53], [-5.47, 6.92, 23.57], [-3.54, 3.85, 23.6], [-1.15, 4.94, 24.06], [-2.76, 1.72, 24.07], [-2.76, 5.18, 24.16], [-0.44, 1.95, 24.68], [-3.21, 5.43, 25.71], [-5.41, 1.7, 26.24], [-0.11, 5.2, 26.32], [-3.8, 1.47, 26.34], [-0.78, 0.38, 26.8], [-2.7, 3.45, 26.82], [-2.8, 6.93, 26.87], [-0.41, 3.03, 27.12], [-3.46, 6.42, 28.59], [-5.63, 3.43, 29.05], [-5.65, 0.16, 29.16], [-3.7, 3.77, 29.07], [-1.27, 4.99, 29.12], [-2.99, 1.63, 29.38], [-2.86, 5.14, 29.41], [-1.3, 2.73, 30.78], [-3.11, 5.52, 30.99], [-6.95, 2.43, 32.05], [-0.22, 5.38, 31.13], [-5.88, 2.23, 33.37], [-2.53, 1.03, 32.63], [-4.9, 6.0, 34.31], [-4.22, 0.29, 31.27], [-2.21, 3.46, 33.28], [-8.58, 6.5, 6.88], [-10.68, 3.64, 7.6], [-10.62, 0.05, 7.34], [-8.86, 3.81, 7.23], [-6.5, 5.03, 7.61], [-8.21, 1.66, 7.37], [-8.13, 5.21, 7.72], [-5.9, 2.0, 8.33], [-8.56, 5.39, 9.32], [-10.85, 1.7, 9.88], [-5.47, 5.24, 10.04], [-9.25, 1.45, 9.99], [-6.23, 0.39, 10.42], [-8.14, 3.42, 10.42], [-8.25, 6.92, 10.47], [-5.83, 3.04, 10.75], [-8.59, 6.5, 12.36], [-10.87, 3.46, 12.61], [-10.89, 6.92, 12.65], [-8.96, 3.85, 12.68], [-6.57, 4.94, 13.14], [-8.18, 1.72, 13.15], [-8.18, 5.18, 13.24], [-5.86, 1.95, 13.77], [-8.63, 5.43, 14.79], [-10.83, 1.7, 15.32], [-5.53, 5.2, 15.41], [-9.22, 1.47, 15.42], [-6.19, 0.38, 15.88], [-8.12, 3.45, 15.91], [-8.22, 6.93, 15.95], [-5.82, 3.03, 16.2], [-8.59, 6.5, 17.82], [-10.87, 3.46, 18.07], [-10.89, 6.92, 18.11], [-8.96, 3.85, 18.14], [-6.57, 4.94, 18.6], [-8.18, 1.72, 18.61], [-8.18, 5.18, 18.7], [-5.86, 1.95, 19.22], [-8.63, 5.43, 20.25], [-10.83, 1.7, 20.78], [-5.53, 5.2, 20.86], [-9.22, 1.47, 20.88], [-6.19, 0.38, 21.34], [-8.12, 3.45, 21.36], [-8.22, 6.93, 21.41], [-5.82, 3.03, 21.66], [-8.59, 6.5, 23.28], [-10.87, 3.46, 23.53], [-10.89, 6.92, 23.57], [-8.96, 3.85, 23.6], [-6.57, 4.94, 24.06], [-8.18, 1.72, 24.07], [-8.18, 5.18, 24.16], [-5.86, 1.95, 24.68], [-8.63, 5.43, 25.71], [-10.83, 1.7, 26.24], [-5.53, 5.2, 26.32], [-9.22, 1.47, 26.34], [-6.19, 0.38, 26.8], [-8.12, 3.45, 26.82], [-8.22, 6.93, 26.87], [-5.82, 3.03, 27.12], [-9.03, 6.24, 28.41], [-0.22, 3.29, 29.08], [-0.15, 0.46, 29.1], [-9.22, 3.85, 29.51], [-6.76, 5.0, 29.08], [-8.4, 1.69, 29.14], [-8.33, 5.24, 29.49], [-6.36, 2.33, 30.56], [-8.33, 6.01, 30.92], [-1.48, 2.29, 32.29], [-6.27, 5.78, 31.84], [-0.13, 2.01, 33.18], [-8.02, 1.28, 32.48], [-9.28, 5.41, 33.14], [-9.5, 0.64, 31.22], [-7.58, 3.87, 32.49], [-1.78, 2.04, 46.88], [-3.56, 0.3, 45.27], [-1.78, 2.04, 43.48], [-3.56, 0.31, 41.71], [-1.78, 2.04, 39.93], [-3.62, 0.33, 38.16], [-1.74, 1.83, 36.53], [-2.43, 5.64, 32.94], [-9.0, 2.04, 46.88], [-10.78, 0.3, 45.27], [-9.0, 2.04, 43.48], [-10.78, 0.31, 41.71], [-9.0, 2.04, 39.93], [-10.78, 0.28, 38.15], [-8.94, 2.2, 36.35], [-10.66, 0.4, 34.67], [-5.39, 2.04, 46.88], [-7.17, 0.3, 45.27], [-5.39, 2.04, 43.48], [-7.17, 0.31, 41.71], [-5.39, 2.04, 39.93], [-7.26, 0.28, 38.13], [-5.53, 2.11, 36.71], [-7.23, 0.59, 34.46], [-1.84, 5.51, 46.88], [-3.62, 3.78, 45.27], [-1.84, 5.52, 43.48], [-3.61, 3.78, 41.71], [-1.84, 5.52, 39.93], [-3.5, 3.76, 38.03], [-1.99, 5.85, 36.16], [-3.85, 2.14, 34.25], [-9.06, 5.51, 46.88], [-10.84, 3.78, 45.27], [-9.06, 5.52, 43.48], [-10.84, 3.78, 41.71], [-9.06, 5.52, 39.93], [-10.81, 3.8, 38.16], [-9.05, 5.46, 36.25], [-0.24, 3.73, 34.71], [-5.45, 5.51, 46.88], [-7.23, 3.78, 45.27], [-5.45, 5.52, 43.48], [-7.23, 3.78, 41.71], [-5.45, 5.52, 39.93], [-7.22, 3.82, 38.25], [-5.45, 5.43, 36.62], [-7.07, 3.94, 34.64]], "relaxed_positions_A": [[-3.16, 6.5, 6.88], [-5.26, 3.64, 7.6], [-5.2, 0.05, 7.34], [-3.44, 3.81, 7.23], [-1.09, 5.03, 7.61], [-2.79, 1.66, 7.37], [-2.71, 5.21, 7.72], [-0.48, 2.0, 8.33], [-3.14, 5.39, 9.32], [-5.43, 1.7, 9.88], [-10.89, 5.24, 10.04], [-3.83, 1.45, 9.99], [-0.81, 0.39, 10.42], [-2.72, 3.42, 10.42], [-2.83, 6.92, 10.47], [-0.41, 3.04, 10.75], [-3.17, 6.5, 12.36], [-5.45, 3.46, 12.61], [-5.47, 6.92, 12.65], [-3.54, 3.85, 12.68], [-1.15, 4.94, 13.14], [-2.76, 1.72, 13.15], [-2.76, 5.18, 13.24], [-0.44, 1.95, 13.77], [-3.21, 5.43, 14.79], [-5.41, 1.7, 15.32], [-0.11, 5.2, 15.41], [-3.8, 1.47, 15.42], [-0.78, 0.38, 15.88], [-2.7, 3.45, 15.91], [-2.8, 6.93, 15.95], [-0.41, 3.03, 16.2], [-3.17, 6.5, 17.82], [-5.45, 3.46, 18.07], [-5.47, 6.92, 18.11], [-3.54, 3.85, 18.14], [-1.15, 4.94, 18.6], [-2.76, 1.72, 18.61], [-2.76, 5.18, 18.7], [-0.44, 1.95, 19.22], [-3.21, 5.43, 20.25], [-5.41, 1.7, 20.78], [-0.11, 5.2, 20.86], [-3.8, 1.47, 20.88], [-0.78, 0.38, 21.34], [-2.7, 3.45, 21.36], [-2.8, 6.93, 21.41], [-0.41, 3.03, 21.66], [-3.17, 6.5, 23.28], [-5.45, 3.46, 23.53], [-5.47, 6.92, 23.57], [-3.54, 3.85, 23.6], [-1.15, 4.94, 24.06], [-2.76, 1.72, 24.07], [-2.76, 5.18, 24.16], [-0.44, 1.95, 24.68], [-3.21, 5.43, 25.71], [-5.41, 1.7, 26.24], [-0.11, 5.2, 26.32], [-3.8, 1.47, 26.34], [-0.78, 0.38, 26.8], [-2.7, 3.45, 26.82], [-2.8, 6.93, 26.87], [-0.41, 3.03, 27.12], [-3.57, 6.24, 28.51], [-5.61, 3.32, 29.06], [-5.69, -0.15, 29.06], [-3.68, 3.55, 28.9], [-1.46, 5.04, 29.5], [-2.93, 1.38, 29.53], [-3.1, 4.97, 29.43], [-1.25, 2.53, 30.63], [-3.82, 5.12, 30.88], [-7.0, 2.61, 32.22], [-0.1, 5.51, 31.41], [-5.89, 2.39, 33.51], [-1.98, 1.12, 32.9], [-4.42, 5.95, 34.84], [-4.83, 1.06, 31.15], [-2.31, 3.64, 33.0], [-8.58, 6.5, 6.88], [-10.68, 3.64, 7.6], [-10.62, 0.05, 7.34], [-8.86, 3.81, 7.23], [-6.5, 5.03, 7.61], [-8.21, 1.66, 7.37], [-8.13, 5.21, 7.72], [-5.9, 2.0, 8.33], [-8.56, 5.39, 9.32], [-10.85, 1.7, 9.88], [-5.47, 5.24, 10.04], [-9.25, 1.45, 9.99], [-6.23, 0.39, 10.42], [-8.14, 3.42, 10.42], [-8.25, 6.92, 10.47], [-5.83, 3.04, 10.75], [-8.59, 6.5, 12.36], [-10.87, 3.46, 12.61], [-10.89, 6.92, 12.65], [-8.96, 3.85, 12.68], [-6.57, 4.94, 13.14], [-8.18, 1.72, 13.15], [-8.18, 5.18, 13.24], [-5.86, 1.95, 13.77], [-8.63, 5.43, 14.79], [-10.83, 1.7, 15.32], [-5.53, 5.2, 15.41], [-9.22, 1.47, 15.42], [-6.19, 0.38, 15.88], [-8.12, 3.45, 15.91], [-8.22, 6.93, 15.95], [-5.82, 3.03, 16.2], [-8.59, 6.5, 17.82], [-10.87, 3.46, 18.07], [-10.89, 6.92, 18.11], [-8.96, 3.85, 18.14], [-6.57, 4.94, 18.6], [-8.18, 1.72, 18.61], [-8.18, 5.18, 18.7], [-5.86, 1.95, 19.22], [-8.63, 5.43, 20.25], [-10.83, 1.7, 20.78], [-5.53, 5.2, 20.86], [-9.22, 1.47, 20.88], [-6.19, 0.38, 21.34], [-8.12, 3.45, 21.36], [-8.22, 6.93, 21.41], [-5.82, 3.03, 21.66], [-8.59, 6.5, 23.28], [-10.87, 3.46, 23.53], [-10.89, 6.92, 23.57], [-8.96, 3.85, 23.6], [-6.57, 4.94, 24.06], [-8.18, 1.72, 24.07], [-8.18, 5.18, 24.16], [-5.86, 1.95, 24.68], [-8.63, 5.43, 25.71], [-10.83, 1.7, 26.24], [-5.53, 5.2, 26.32], [-9.22, 1.47, 26.34], [-6.19, 0.38, 26.8], [-8.12, 3.45, 26.82], [-8.22, 6.93, 26.87], [-5.82, 3.03, 27.12], [-9.06, 6.14, 28.39], [-0.26, 3.47, 29.1], [-0.07, 0.29, 29.15], [-9.45, 4.14, 30.02], [-6.98, 4.63, 28.91], [-8.69, 2.01, 29.16], [-8.33, 5.25, 29.54], [-6.3, 2.42, 30.79], [-7.82, 6.22, 30.78], [-1.35, 2.51, 32.2], [-5.92, 5.93, 32.33], [0.04, 2.63, 33.07], [-8.06, 1.43, 32.65], [-9.1, 5.59, 33.34], [-9.14, 0.55, 31.19], [-7.52, 4.07, 32.63], [-2.04, 2.39, 46.8], [-3.82, 0.65, 45.19], [-2.04, 2.39, 43.39], [-3.82, 0.66, 41.62], [-2.04, 2.39, 39.85], [-3.76, 0.67, 38.17], [-1.89, 2.2, 36.41], [-2.76, 5.91, 32.47], [-9.26, 2.39, 46.8], [-11.04, 0.65, 45.19], [-9.26, 2.39, 43.39], [-11.04, 0.66, 41.62], [-9.27, 2.39, 39.85], [-10.98, 0.57, 37.99], [-9.19, 2.51, 36.31], [-10.81, 0.73, 34.23], [-5.65, 2.39, 46.8], [-7.43, 0.65, 45.19], [-5.65, 2.39, 43.39], [-7.43, 0.66, 41.62], [-5.65, 2.39, 39.85], [-7.63, 0.7, 38.18], [-5.64, 2.21, 36.72], [-7.11, 0.68, 34.58], [-2.1, 5.86, 46.8], [-3.88, 4.13, 45.19], [-2.1, 5.87, 43.39], [-3.88, 4.13, 41.62], [-2.1, 5.87, 39.85], [-3.73, 4.17, 37.78], [-2.13, 6.3, 36.04], [-3.71, 2.15, 34.09], [-9.32, 5.86, 46.8], [-11.1, 4.13, 45.19], [-9.32, 5.87, 43.39], [-11.1, 4.13, 41.62], [-9.32, 5.87, 39.85], [-11.07, 4.12, 38.1], [-9.15, 5.72, 36.14], [-0.51, 4.17, 34.6], [-5.71, 5.86, 46.8], [-7.49, 4.13, 45.19], [-5.71, 5.87, 43.39], [-7.49, 4.13, 41.62], [-5.71, 5.87, 39.85], [-7.5, 4.12, 38.22], [-5.9, 6.07, 36.84], [-6.92, 4.13, 34.76]], "largest_force_eV_per_A": 0.034}, "notes_on_the_results": {"warnings": ["The Fermi level has reached r²SCAN's own conduction band, whose carriers hold it back, so the barriers are less sure. The edges are read just behind the relaxed atoms.", "The joined cell has rearranged, moving an atom of Ag in Ag₂ZnSiO₄ by 4.0 Å and an atom of Tb in TbZn by 2.9 Å, and another search could end elsewhere.", "The crystals have begun to react or mix, and the values include that. These atoms have lost at least half of their shortest bonds to their own crystal, and are bonded to the other: 1 Ag of Ag₂ZnSiO₄ (from O to Tb), 1 Ag of Ag₂ZnSiO₄ (from O to Zn) and 1 Zn of Ag₂ZnSiO₄ (from O to Tb)."]}, "run_times": ["structure search with the learned potential PET-MAD and D3 (208 atoms): 762 s on 16 vCPUs (AMD EPYC).", "r²SCAN+rVV10 potentials and edges of a bulk crystal in our DFT code (16 atoms): 14 s on 16 vCPUs (Intel Xeon).", "HSE06 band edges of a bulk crystal in our DFT code (16 atoms): 18 s on 16 vCPUs (AMD EPYC).", "r²SCAN+rVV10 relaxation of a slab in our DFT code, 4 runs (48 to 208 atoms): 34 to 1,308 s each on 16 vCPUs (AMD EPYC).", "r²SCAN+rVV10 single point of a slab in our DFT code, 3 runs (160 to 208 atoms): 205 to 838 s each on 60 vCPUs (AMD EPYC, Intel Xeon).", "r²SCAN+rVV10 single point of a slab in our DFT code, 2 runs (48 atoms): 174 to 192 s each on 16 vCPUs (AMD EPYC).", "r²SCAN+rVV10 relaxation of a slab in our DFT code (48 atoms): 173 s on 16 vCPUs (AMD EPYC)."]}